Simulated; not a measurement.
{"formula": "Hf2Rh3", "space_group": "C2/m", "property": "Bader charges", "method": {"name": "r²SCAN, with Bader's analysis of the density", "program": "our DFT code", "known_error": "In our tests on over 100 crystals, our DFT code's and VASP's mean charges of an element differed by 0.01 e in the median, and by about 0.3 e at most, in perchlorates, where our DFT code's match a calculation with all the electrons."}, "notes": ["Sites are numbered by element in the order of the structure's list, and are given only where an element's atoms differ by 0.05 e or more.", "A Bader charge is not an oxidation state: in a salt it's usually smaller, and in an alloy it also counts how the atoms share the space.", "Our own script averages the atoms' charges, and gives any maximum of the density on a bond between two like atoms of a non-metal or metalloid to those atoms.", "Electrons between the atoms, as in an electride, count as an atom's unless the density has a maximum there.", "The values leave out spin–orbit coupling."], "values": {"mean_charges_e": {"Hf": 1.69, "Rh": -1.13}, "charges_of_unlike_sites_e": {"Rh1": -1.09, "Rh2": -0.73, "Rh3": -1.24, "Rh4": -1.24}, "mean_basin_volumes_Å3": {"Hf": 12.5, "Rh": 18.9}}, "structure": {"cell": {"a": 14.685, "b": 4.28, "c": 5.572, "beta": 111.06}, "sites": [["Hf", "4i", 0.1966, 0, 0.1245], ["Hf", "4i", 0.4185, 0, 0.6586], ["Rh", "2a", 0, 0, 0], ["Rh", "2c", 0, 0, 0.5], ["Rh", "4i", 0.2048, 0, 0.6182], ["Rh", "4i", 0.3852, 0, 0.1476]], "relaxed_in": "r²SCAN", "starting_structure": "a guess, made by putting other elements into another crystal's structure, and relaxing or resizing it with learned potentials"}, "ground_state": {"method": "r²SCAN", "program": "our DFT code", "energy_above_hull_meV_per_atom": 0, "magnetic_order": "none"}, "run_times": {"this_property": ["Our DFT code, r²SCAN single point with Bader charges (10 atoms, 576 k-points): 22 s on 16 vCPUs (AMD EPYC)."]}}